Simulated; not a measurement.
{"formula": "Y2Ni4In3", "space_group": "Cmce", "property": "plasma frequency and Fermi velocity", "method": {"name": "r²SCAN", "program": "The DFT code and BoltzTraP2 26.3.1", "known_error": "In our tests on 28 metals, its plasma frequencies missed the measured ones by 13% in the median and were mostly too high, most of all in the magnets Fe and FeSn, at 1.7 and 2.6 times the measured."}, "notes": ["BoltzTraP2 interpolated the bands from 763 irreducible k-points. The sums over the Fermi surface are at 300 K, without spin–orbit coupling. The plasma frequency is Drude's, unscreened. All electrons are taken to have one mean free path λ, which isn't calculated. Correlations that make electrons heavier are left out."], "values": {"plasma_frequency_eV": 3.04, "rms_fermi_velocity_1e5_m_per_s": 3.28, "resistivity_times_mean_free_path_1e-16_ohm_m2": 18.7, "lowest_plasma_frequency_eV": 2.82, "highest_plasma_frequency_eV": 3.3, "resistivity_times_mean_free_path_along_best_axis_1e-16_ohm_m2": 15.6, "resistivity_times_mean_free_path_along_worst_axis_1e-16_ohm_m2": 21.0}, "structure": {"cell": {"a": 5.798, "b": 16.595, "c": 6.727}, "sites": [["Y", "8f", 0, 0.1016, 0.4174], ["Ni", "8e", 0.25, 0.4197, 0.25], ["Ni", "8f", 0, 0.1573, 0.0071], ["In", "4a", 0, 0, 0], ["In", "8e", 0.25, 0.2591, 0.25]], "relaxed_in": "r²SCAN", "starting_structure": "a guess, made by putting other elements into a known structure and scaling its cell"}, "ground_state": {"method": "r²SCAN", "program": "dft", "energy_above_hull_meV_per_atom": 87, "magnetic_order": "none"}, "notes_on_the_results": {"notes": ["The plasma frequency is 3.30 eV along c, 2.98 along b and 2.82 along a, with a root mean square of 3.04. On their own k-mesh, these sums have 0.59 states per eV and atom at the Fermi level.", "The resistivity times λ is 15.6 × 10⁻¹⁶ Ω m² along c, 20.7 along b and 21.0 along a, with a harmonic mean of 18.7."]}, "run_times": {"this_property": ["r²SCAN single point with band energies, 7 runs (18 atoms, 144 k-points): from 17 s (bands at 51 k-points) to 1.8 min (bands at 320 k-points) on 16 vCPUs (Intel Xeon), summing to 7.5 min.", "BoltzTraP2, band interpolation and Boltzmann transport, 4 runs (18 atoms, 9 bands): from 3 s (51 irreducible k-points) to 6 s (763 irreducible k-points) on 4 vCPUs (AMD EPYC), summing to 15 s.", "Together these used 2.0 vCPU-hours."]}}